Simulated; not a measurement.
{"formula": "Rb2AgTaSe4", "space_group": "Fddd", "property": "Bader charges", "method": {"name": "r²SCAN+rVV10, with Bader's analysis of the density", "program": "our DFT code", "known_error": "In our tests on over 100 crystals, our DFT code's and VASP's mean charges of an element differed by 0.01 e in the median, and by about 0.3 e at most, in perchlorates, where our DFT code's match a calculation with all the electrons."}, "notes": ["A Bader charge is not an oxidation state: in a salt it's usually smaller, and in an alloy it also counts how the atoms share the space.", "Our own script averages the atoms' charges, and gives any maximum of the density on a bond between two like atoms of a non-metal or metalloid to those atoms.", "The values leave out spin–orbit coupling.", "The remaining notes are on the crystal's structure and ground state.", "r²SCAN+rVV10 puts Cu's and Ag's filled d levels too high, so such a compound's gap is typically 0.6 to 1.1 eV too narrow, and can close."], "values": {"mean_charges_e": {"Rb": 0.82, "Ag": 0.21, "Ta": 1.77, "Se": -0.91}, "mean_basin_volumes_Å3": {"Rb": 29.2, "Ag": 23.0, "Ta": 15.6, "Se": 39.1}}, "structure": {"origin_choice": 2, "cell": {"a": 6.084, "b": 13.824, "c": 24.106}, "sites": [["Rb", "16g", 0.125, 0.125, 0.4435], ["Ag", "8a", 0.125, 0.125, 0.125], ["Ta", "8b", 0.125, 0.125, 0.625], ["Se", "32h", 0.0943, 0.2714, 0.9337]], "relaxed_in": "r²SCAN+rVV10", "starting_structure": "a guess, made by putting other elements into a known structure and scaling its cell"}, "ground_state": {"method": "r²SCAN+rVV10", "program": "our DFT code", "energy_above_hull_meV_per_atom": 0, "magnetic_order": "none"}, "run_times": {"this_property": ["Our DFT code, r²SCAN+rVV10 single point with Bader charges (16 atoms, 80 k-points): 18 s on 16 vCPUs (Intel Xeon)."]}}